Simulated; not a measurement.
{"series": "The cleavage of bcc crystals on (1 0 0), with As on their sites, 1 in 4 cells", "what_changes": "the crystal", "about": "These values are gathered from the members' own records, and the series may have further members that aren't given here. A pair of members is compared in the methods that have both. The methods disagree on it if two put it in opposite orders, each by more than any stated margin, and it's otherwise too close to tell if one is within that margin. Signs are counted likewise. A percentage is null where the mean size is within the margin. Agreement between methods doesn't show that they're right.", "quantities": [{"quantity": "the change in the relaxed work of separation, in eV for each guest", "methods_and_checks": [{"for": ["Fe"], "about": "The work of separation is the energy to part the crystal at a cut, per unit area, and so is the sum of the two new faces' energies. The rigid one moves the two sides apart with no atom relaxed, and the traction is its slope with the opening. The relaxed work's change for each guest is the guest's energy on the new face less that in the crystal, which is the segregation energy in Rice and Wang's theory of embrittlement. A negative one weakens the crystal. The number of guests is fixed, as in a fast fracture, and every cell is neutral. PBEsol relaxed a member in VASP 6.6.1 (a patched build), and any other functional is a single point on its structures, strained to its own lattice but for HSE06 and r²SCAN+rVV10. On the cases calculated so far, the main method missed its check against published measurements, most of them taken from abstracts or at second hand: against solutes' measured enthalpies of segregation to elements' surfaces, the sign was right in 63 of 69. The size was off by 85% (0.33 eV) at the median of 30, and typically 1.7 times the measured one, and the order was right in 87% of the pairs whose measurements differ by over 30%."}, {"for": ["Mo"], "about": "The work of separation is the energy to part the crystal at a cut, per unit area, and so is the sum of the two new faces' energies. The rigid one moves the two sides apart with no atom relaxed, and the traction is its slope with the opening. The relaxed work's change for each guest is the guest's energy on the new face less that in the crystal, which is the segregation energy in Rice and Wang's theory of embrittlement. A negative one weakens the crystal. The number of guests is fixed, as in a fast fracture, and every cell is neutral. r²SCAN relaxed a member in VASP 6.6.1 (a patched build), and any other functional is a single point on its structures, strained to its own lattice but for HSE06 and r²SCAN+rVV10. On the cases calculated so far, the main method missed its check against published measurements, most of them taken from abstracts or at second hand: against solutes' measured enthalpies of segregation to elements' surfaces, the sign was right in 63 of 69. The size was off by 85% (0.33 eV) at the median of 30, and typically 1.7 times the measured one, and the order was right in 87% of the pairs whose measurements differ by over 30%."}], "members": [{"member": "Fe", "note": "r²SCAN+rVV10 gave no result for the clean crystal. Its run crashed, or ran out of time or memory.", "PBEsol": -1.8, "r2SCAN": -1.3, "RPBE": -1.57}, {"member": "Mo", "note": "From either of two starts, a single point for PBEsol's value kept under half the moments of the state that it repeats, so it may be another magnetic state's. From either of two starts, a single point for RPBE's value kept under half the moments of the state that it repeats, so it may be another magnetic state's. r²SCAN gave the host's atoms at the faces moments of up to 0.74 μB, though the crystal isn't a magnet. It tends to overstate metals' magnetism.", "r2SCAN": -2.54, "PBEsol": -2.35, "RPBE": -2.37, "r2SCAN+rVV10": -2.55}], "agreement": {"margin": 0.03, "all methods": {"on_each_member's_sign": {"agree": 2, "disagree": 0}, "on_each_pair's_order": {"agree": 1, "disagree": 0}}, "r2SCAN against PBEsol": {"on_each_member's_sign": {"agree": 2, "disagree": 0}, "on_each_pair's_order": {"agree": 1, "disagree": 0}, "mean_difference": 0.155, "mean_absolute_difference_as_percent_of_the_mean_size": 16.6, "mean_absolute_difference_in_changes_between_members_as_percent_of_their_mean_size": 125.5}, "RPBE against PBEsol": {"on_each_member's_sign": {"agree": 2, "disagree": 0}, "on_each_pair's_order": {"agree": 1, "disagree": 0}, "mean_difference": 0.105, "mean_absolute_difference_as_percent_of_the_mean_size": 6.0, "mean_absolute_difference_in_changes_between_members_as_percent_of_their_mean_size": 45.5}}}, {"quantity": "the change in the peak of the rigid traction, in per cent", "methods_and_checks": [{"for": ["Fe"], "about": "The work of separation is the energy to part the crystal at a cut, per unit area, and so is the sum of the two new faces' energies. The rigid one moves the two sides apart with no atom relaxed, and the traction is its slope with the opening. The relaxed work's change for each guest is the guest's energy on the new face less that in the crystal, which is the segregation energy in Rice and Wang's theory of embrittlement. A negative one weakens the crystal. The number of guests is fixed, as in a fast fracture, and every cell is neutral. PBEsol relaxed a member in VASP 6.6.1 (a patched build), and any other functional is a single point on its structures, strained to its own lattice but for HSE06 and r²SCAN+rVV10. On the cases calculated so far, the main method missed its check against published measurements, most of them taken from abstracts or at second hand: against solutes' measured enthalpies of segregation to elements' surfaces, the sign was right in 63 of 69. The size was off by 85% (0.33 eV) at the median of 30, and typically 1.7 times the measured one, and the order was right in 87% of the pairs whose measurements differ by over 30%."}, {"for": ["Mo"], "about": "The work of separation is the energy to part the crystal at a cut, per unit area, and so is the sum of the two new faces' energies. The rigid one moves the two sides apart with no atom relaxed, and the traction is its slope with the opening. The relaxed work's change for each guest is the guest's energy on the new face less that in the crystal, which is the segregation energy in Rice and Wang's theory of embrittlement. A negative one weakens the crystal. The number of guests is fixed, as in a fast fracture, and every cell is neutral. r²SCAN relaxed a member in VASP 6.6.1 (a patched build), and any other functional is a single point on its structures, strained to its own lattice but for HSE06 and r²SCAN+rVV10. On the cases calculated so far, the main method missed its check against published measurements, most of them taken from abstracts or at second hand: against solutes' measured enthalpies of segregation to elements' surfaces, the sign was right in 63 of 69. The size was off by 85% (0.33 eV) at the median of 30, and typically 1.7 times the measured one, and the order was right in 87% of the pairs whose measurements differ by over 30%."}], "members": [{"member": "Fe", "note": "r²SCAN+rVV10 gave no result for the clean crystal. Its run crashed, or ran out of time or memory.", "PBEsol": -14.3, "r2SCAN": -12.9, "RPBE": -14.8}, {"member": "Mo", "note": "From either of two starts, a single point for PBEsol's value kept under half the moments of the state that it repeats, so it may be another magnetic state's. From either of two starts, a single point for RPBE's value kept under half the moments of the state that it repeats, so it may be another magnetic state's. r²SCAN gave the host's atoms at the faces moments of up to 0.74 μB, though the crystal isn't a magnet. It tends to overstate metals' magnetism.", "r2SCAN": -12.4, "PBEsol": -10.1, "RPBE": -12.0, "r2SCAN+rVV10": -11.9}], "agreement": {"margin": 1.0, "all methods": {"on_each_member's_sign": {"agree": 2, "disagree": 0}, "on_each_pair's_order": {"agree": 0, "disagree": 0, "too_close_to_tell": 1}}, "r2SCAN against PBEsol": {"on_each_member's_sign": {"agree": 2, "disagree": 0}, "on_each_pair's_order": {"agree": 0, "disagree": 0, "too_close_to_tell": 1}, "mean_difference": -0.45, "mean_absolute_difference_as_percent_of_the_mean_size": 15.2, "mean_absolute_difference_in_changes_between_members_as_percent_of_their_mean_size": 88.1}, "RPBE against PBEsol": {"on_each_member's_sign": {"agree": 2, "disagree": 0}, "on_each_pair's_order": {"agree": 1, "disagree": 0}, "mean_difference": -1.2, "mean_absolute_difference_as_percent_of_the_mean_size": 9.8, "mean_absolute_difference_in_changes_between_members_as_percent_of_their_mean_size": 33.3}}}]}